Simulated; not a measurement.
{"property": "cleavage with guests", "host": "Fe", "host_structure": "bcc", "plane": "(1 0 0)", "guest": "Sn on Fe sites", "coverage": "3.22 per nm², which is 1 in 4 of the plane's own cells", "series": ["The cleavage of bcc Fe on (1 0 0), with guests on Fe sites, 1 in 4 cells", "The cleavage of bcc Fe on (1 0 0), with Sn on Fe sites"], "definition": "The guests lie in an ordered sheet at the cut. The work of separation is the energy to part the crystal at a cut, per unit area, and so is the sum of the two new faces' energies. The rigid one moves the two sides apart with no atom relaxed, and the traction is its slope with the opening. The relaxed work's change for each guest is the guest's energy on the new face less that in the crystal, which is the segregation energy in Rice and Wang's theory of embrittlement. A negative one weakens the crystal. The number of guests is fixed, as in a fast fracture, and every cell is neutral. The relaxed work takes them from their lowest form in the crystal to their lowest on a face, and the rigid one parts the crystal as it has relaxed around them. The rigid values are those of one cut. The cut one layer further along, or one that leaves the guests on the other half, can be weaker. Other defects of the same atoms in the crystal, such as an interstitial guest beside a vacancy, weren't searched, and may be lower. The z axis is the plane's normal, so a slab's upper face is (1 0 0).", "method": "PBEsol in VASP 6.6.1 (a patched build), on 40 sites that are 13.9 Å thick, in a cell of 5.58 × 5.58 Å, with about 12.5 Å of vacuum once they're apart. The learned potential PET-OMat ranked the plane's cuts, of which PBEsol's lowest was taken, and searched the clean faces for a reconstruction in this cell. It then relaxed the guest from the faces' outermost Fe sites, and from each sort of Fe site in the crystal, in 22 relaxations. PBEsol relaxed the lowest forms, and every value and structure here is DFT's. In the crystal the plane's lattice and the cell's lean were held, and its height relaxed on the coarser mesh, so the traction at no opening isn't quite zero. The guest was given no moment of its own in its relaxations. Proposed forms in which a layer peels off, or a whole dense plane of a clean face slides onto other sites, were left out, since in a metastable crystal they begin another phase. The slab's middle, with 8 of its atoms, was held as in the crystal. The rest was relaxed on 25 k-points, and the energy is on 64 k-points, with Methfessel–Paxton smearing of 0.16 eV and, where its faces differ, a dipole correction. A relaxation had that only if the slab has a gap and its two vacuum levels differ by over 1 eV. The closed cell has the same points in the plane, and its cut was opened by lengthening its third vector, with fewer points along that as it opens, which can move the curve's tail by up to 3% of the work. All values are from plane waves to 600 eV and the PAW datasets Fe_sv_GW and Sn_d_GW. Stresses were corrected for the basis's Pulay stress. The runs had collinear spin, from a ferromagnetic start. r²SCAN, RPBE and r²SCAN+rVV10 repeated the key energies, and the traction at PBEsol's peak, as single points on its structures, strained to their own lattices, but for r²SCAN+rVV10, which is on r²SCAN's. The other functionals had the starting moments of PBEsol's magnetic states, and tried no others. Bader's charges are from critic2. Neighbours are listed out to 2.95 Å, or to 1.22 times the nearest one's distance if that is more, and gaps are those on the k-mesh. There is no spin–orbit coupling, zero-point motion or temperature.", "known_errors": "On the cases calculated so far, the main method missed its check against published measurements, most of them taken from abstracts or at second hand: against solutes' measured enthalpies of segregation to elements' surfaces, the sign was right in 63 of 69. The size was off by 85% (0.33 eV) at the median of 30, and typically 1.7 times the measured one, and the order was right in 87% of the pairs whose measurements differ by over 30%. In a few tests, a finer k-mesh, a thicker slab or single points in a second code, our DFT code, moved a guest's change in the relaxed work by about 0.01 eV, or under 1% of its cell's work. A harder search of 9 random cases moved none by over 0.01 eV. Those forms are included, but a face, or a guest on a site, may have a lower one too. The changes in the rigid work and the traction depend far more on the guest's form, and on how it lies to the cut: with N in AlN, two equally low forms give the first as 0.0 and −1.0 eV. r²SCAN overstates ferromagnetic metals' moments, so PBEsol is the main method here.", "doubts": ["Some of these results are doubtful; see the notes after them."], "change_in_the_relaxed_work_eV_per_guest": {"PBEsol": -2.69, "r2SCAN": -1.81, "RPBE": -2.19, "r2SCAN+rVV10": null}, "agreement_on_that_change": "The methods agree on the sign. They span 0.88 eV, or 39% of their mean size.", "change_in_the_relaxed_work_percent": {"PBEsol": -22.3, "r2SCAN": -18.5, "RPBE": -24.4, "r2SCAN+rVV10": null}, "change_in_the_rigid_work_eV_per_guest": {"PBEsol": -2.1, "r2SCAN": -1.3, "RPBE": -1.66, "r2SCAN+rVV10": null}, "change_in_the_peak_traction_percent": {"PBEsol": -18.0, "r2SCAN": -18.6, "RPBE": -19.5, "r2SCAN+rVV10": null}, "agreement_on_the_traction's_change": "The methods agree on the sign. They span 1.5 percentage points, or 8% of their mean size.", "relaxed_work_of_separation_J_per_m2": {"with_guests": {"PBEsol": 4.82, "r2SCAN": 3.88, "RPBE": 3.32, "r2SCAN+rVV10": 4.5}, "clean": {"PBEsol": 6.21, "r2SCAN": 4.77, "RPBE": 4.39, "r2SCAN+rVV10": null}}, "peak_traction_GPa": {"with_guests": {"PBEsol": 33.6, "r2SCAN": 26.3, "RPBE": 24.3, "r2SCAN+rVV10": 27.9}, "clean": {"PBEsol": 41.0, "r2SCAN": 32.2, "RPBE": 30.2, "r2SCAN+rVV10": null}}, "cut": {"bonds_broken_in_the_cell": "16 Fe–Fe of 2.41 Å, 8 Fe–Fe of 2.79 Å", "outermost_atoms": "4 Fe on both faces", "gap_between_its_atomic_planes_ang": 1.39}, "perfect_crystal_PBEsol": {"space_group": "Im-3m (229)", "conventional_cell_to_which_the_indices_refer": {"a_ang": 2.788}, "atoms": [{"element": "Fe", "neighbours_ang": "8 Fe at 2.415, 6 Fe at 2.788", "bader_charge_e": 0.0, "moment_muB": 2.11}]}, "guest_in_the_crystal_PBEsol": {"distance_from_the_cut's_middle_ang": 0.75, "neighbours_ang": "8 Fe at 2.538, 4 Fe at 2.788, 2 Fe at 2.868", "bader_charge_e": 0.18, "moment_muB": -0.12, "expansion_along_the_normal_ang": 0.21, "starts_on_the_coarser_mesh": [{"start": "one of the search's", "ended": "as the one given"}], "structure": {"cell_ang": [[5.576, 0.0, 0.0], [0.0, 5.576, 0.0], [0.0, 0.0, 14.155]], "atoms_ang": ["Fe 1.345 -1.345 0.800", "Fe 2.788 -2.788 2.160", "Fe 4.177 -4.177 3.587", "Fe 5.576 -5.576 4.972", "Fe 6.969 -6.969 6.370", "Fe 8.364 -8.364 7.768", "Fe 9.753 -9.753 9.152", "Fe 11.152 -11.152 10.531", "Fe 12.497 -12.497 11.939", "Fe 1.345 1.345 0.800", "Fe 2.788 0.000 2.184", "Fe 4.177 -1.399 3.587", "Fe 5.576 -2.788 4.975", "Fe 6.969 -4.183 6.370", "Fe 8.364 -5.576 7.764", "Fe 9.753 -6.975 9.152", "Fe 11.152 -8.364 10.556", "Fe 12.497 -9.807 11.939", "Fe 13.940 -11.152 13.447", "Fe 4.231 -1.345 0.800", "Fe 5.576 -2.788 2.184", "Fe 6.975 -4.177 3.587", "Fe 8.364 -5.576 4.975", "Fe 9.759 -6.969 6.370", "Fe 11.152 -8.364 7.764", "Fe 12.551 -9.753 9.152", "Fe 13.940 -11.152 10.556", "Fe 15.383 -12.497 11.939", "Fe 16.728 -13.940 13.447", "Fe 4.231 1.345 0.800", "Fe 5.576 0.000 2.208", "Fe 6.975 -1.399 3.587", "Fe 8.364 -2.788 4.971", "Fe 9.759 -4.183 6.370", "Fe 11.152 -5.576 7.767", "Fe 12.551 -6.975 9.152", "Fe 13.940 -8.364 10.579", "Fe 15.383 -9.807 11.939", "Fe 16.728 -11.152 13.447", "Sn 13.940 -13.940 13.447"]}}, "guest_on_a_face_PBEsol": {"face": "upper", "height_over_the_host's_outermost_atom_ang": 0.51, "neighbours_ang": "4 Fe at 2.710, 4 Fe at 2.834, 1 Fe at 3.279", "bader_charge_e": 0.04, "moment_muB": -0.09, "work_function_eV": {"upper_face": 4.21, "lower_face": 4.03}, "moment_muB_per_cell": 88.59, "starts_on_the_coarser_mesh": [{"start": "one of the search's", "ended": "as the one given"}], "structure": {"cell_ang": [[5.576, 0.0, 0.0], [0.0, 5.576, 0.0], [0.0, 0.0, 25.0]], "atoms_ang": ["Fe 1.392 -1.393 6.256", "Fe 2.787 -2.787 7.625", "Fe 4.180 -4.180 9.046", "Fe 5.575 -5.575 10.440", "Fe 6.969 -6.969 11.826", "Fe 8.363 -8.363 13.220", "Fe 9.753 -9.754 14.609", "Fe 11.151 -11.151 16.000", "Fe 12.550 -12.550 17.420", "Fe 1.392 1.394 6.256", "Fe 2.787 0.001 7.624", "Fe 4.180 -1.394 9.046", "Fe 5.575 -2.787 10.438", "Fe 6.969 -4.181 11.826", "Fe 8.363 -5.575 13.220", "Fe 9.753 -6.973 14.609", "Fe 11.151 -8.363 15.999", "Fe 12.550 -9.753 17.420", "Fe 13.939 -11.151 18.780", "Fe 4.182 -1.393 6.256", "Fe 5.575 -2.787 7.624", "Fe 6.970 -4.180 9.046", "Fe 8.363 -5.575 10.438", "Fe 9.757 -6.969 11.826", "Fe 11.151 -8.363 13.220", "Fe 12.549 -9.754 14.609", "Fe 13.939 -11.151 15.999", "Fe 15.328 -12.550 17.420", "Fe 16.727 -13.939 18.780", "Fe 4.182 1.394 6.256", "Fe 5.575 0.001 7.627", "Fe 6.970 -1.394 9.046", "Fe 8.363 -2.787 10.437", "Fe 9.757 -4.181 11.826", "Fe 11.151 -5.575 13.220", "Fe 12.549 -6.973 14.609", "Fe 13.939 -8.363 16.008", "Fe 15.328 -9.753 17.420", "Fe 16.727 -11.151 18.728", "Sn 13.939 -13.939 19.287"]}}, "clean_slab_PBEsol": {"work_function_eV": 4.01, "moment_muB_per_cell": 92.47, "largest_move_from_the_crystal's_sites_ang": 0.01}, "rigid_opening_with_guests_PBEsol": {"columns": ["opening_ang", "energy_J_per_m2", "traction_GPa", "largest_moment_muB"], "rows": ["0 | 0.0 | 0.0 | 2.29", "0.25 | 0.335 | 23.8 | 2.49", "0.45 | 0.91 | 32.1 | 2.59", "0.59 | 1.376 | 33.6 | 2.63", "0.65 | 1.579 | 33.3 | 2.65", "0.9 | 2.364 | 27.7 | 2.71", "1.4 | 3.498 | 17.9 | 2.84", "2.2 | 4.513 | 8.04 | 2.91", "apart | 5.14 | – | 2.89"]}, "rigid_opening_clean_PBEsol": {"columns": ["opening_ang", "energy_J_per_m2", "traction_GPa", "largest_moment_muB"], "rows": ["0 | 0.0 | 0.3 | 2.11", "0.25 | 0.413 | 28.7 | 2.34", "0.45 | 1.104 | 38.9 | 2.47", "0.65 | 1.917 | 41.0 | 2.54", "0.9 | 2.909 | 36.9 | 2.6", "1.4 | 4.327 | 20.5 | 2.78", "2.2 | 5.454 | 9.22 | 2.89", "apart | 6.221 | – | 2.87"]}, "notes_on_the_results": {"doubts": ["r²SCAN+rVV10 gave no result for the clean crystal. Its run crashed, or ran out of time or memory."]}, "run_times": ["PBEsol relaxation of the crystal, in VASP (1 atoms): 169 s on 16 vCPUs (AMD EPYC).", "a search of cuts and their faces on the learned potential PET-OMat (10 atoms): 63 s on 16 vCPUs (AMD EPYC).", "PBEsol relaxation of a slab, in VASP (10 atoms): 388 s on 16 vCPUs (AMD EPYC).", "PBEsol relaxation of a slab, from a shake, in VASP (10 atoms): 1,661 s on 16 vCPUs (AMD EPYC).", "a search of faces in a wider cell on the learned potential PET-OMat (40 atoms): 202 s on 16 vCPUs (AMD EPYC).", "PBEsol relaxation of a slab, in VASP, 2 runs (40 atoms): 2,625 to 9,360 s each on 32 vCPUs (AMD EPYC).", "PBEsol relaxation of a slab, from a shake, in VASP (40 atoms): 18,763 s on 32 vCPUs (AMD EPYC).", "a search of a guest's sites on the learned potential PET-OMat (40 atoms): 65 s on 16 vCPUs (AMD EPYC).", "PBEsol single point of the closed cell, in VASP, 3 runs (40 atoms): 1,104 to 3,374 s each on 32 vCPUs (AMD EPYC, Intel Xeon).", "PBEsol single point of a slab, in VASP, 4 runs (40 atoms): 4,225 to 7,519 s each on 32 vCPUs (AMD EPYC).", "PBEsol single point of a partly opened cut, in VASP, 13 runs (40 atoms): 2,888 to 7,391 s each on 32 vCPUs (AMD EPYC, Intel Xeon).", "r²SCAN relaxation of the crystal, in VASP (1 atoms): 167 s on 16 vCPUs (AMD EPYC).", "r²SCAN single point of the closed cell, in VASP, 2 runs (40 atoms): 4,230 to 5,261 s each on 32 vCPUs (AMD EPYC).", "r²SCAN single point of a slab, in VASP, 4 runs (40 atoms): 5,481 to 35,090 s each on 32 vCPUs (AMD EPYC, Intel Xeon).", "r²SCAN single point of a partly opened cut, in VASP, 2 runs (40 atoms): 7,136 to 8,746 s each on 32 vCPUs (AMD EPYC).", "RPBE relaxation of the crystal, in VASP (1 atoms): 84 s on 16 vCPUs (AMD EPYC).", "RPBE single point of the closed cell, in VASP, 2 runs (40 atoms): 4,063 to 6,248 s each on 32 vCPUs (AMD EPYC).", "RPBE single point of a slab, in VASP, 4 runs (40 atoms): 9,050 to 10,576 s each on 32 vCPUs (Intel Xeon).", "RPBE single point of a partly opened cut, in VASP, 2 runs (40 atoms): 5,458 to 5,820 s each on 32 vCPUs (AMD EPYC).", "r²SCAN+rVV10 single point of the closed cell, in VASP, 2 runs (40 atoms): 5,513 to 7,630 s each on 32 vCPUs (AMD EPYC, Intel Xeon).", "a single point, in VASP, with no result as it passed its time limit: 36,004 s on 32 vCPUs (Intel Xeon).", "r²SCAN+rVV10 single point of a slab, in VASP, 3 runs (40 atoms): 9,480 to 15,346 s each on 32 vCPUs (AMD EPYC).", "r²SCAN+rVV10 single point of a partly opened cut, in VASP, 2 runs (40 atoms): 7,371 to 8,680 s each on 32 vCPUs (AMD EPYC).", "PBEsol relaxation of the crystal with its guest, in VASP (40 atoms): 4,964 s on 32 vCPUs (AMD EPYC)."]}